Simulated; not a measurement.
{"series": "added HCl (1/2 for each (1×1) cell), on bare (110) faces of the class: oxide", "what_changes": "the material, and with it the slab's cell and thickness", "about": "These values are gathered from the members' own records, and the series may have further members that aren't given here. A pair of members is compared in the methods that have both. The methods disagree on it if two put it in opposite orders, each by more than any stated margin, and it's otherwise too close to tell if one is within that margin. Signs are counted likewise. A percentage is null where the mean size is within the margin. Agreement between methods doesn't show that they're right.", "quantities": [{"quantity": "the mean energy of HCl(g) → HCl(surface, split or whole), in eV", "methods_and_checks": ["r²SCAN+rVV10, on the lowest structures that a search on learned potentials and DFT's relaxations found. A mean or a change counts from the starting surface. RPBE, rev-vdW-DF2 and HSE06 are single points on the r²SCAN+rVV10 structures and lattice, and of those only rev-vdW-DF2 has dispersion. The cell keeps the untreated lattice, so a modified layer can be strained. Energies have no zero-point, thermal or spin–orbit terms, and none is a barrier. These values haven't been checked against measurements."], "members": [{"member": "bare rutile GeO₂(110), at 2.8 per nm²", "note": "The added atoms lie on the surface, and break none of its back bonds. Still whole: 0 of the 3 HCl.", "r²SCAN+rVV10": -1.8, "RPBE": -0.89, "rev-vdW-DF2": -1.54, "HSE06": -1.46}, {"member": "bare rutile SnO₂(110), at 2.3 per nm²", "note": "The added atoms lie on the surface, and break none of its back bonds. Still whole: 0 of the 3 HCl.", "r²SCAN+rVV10": -2.46, "RPBE": -1.53, "rev-vdW-DF2": -2.11, "HSE06": -2.15}, {"member": "bare rutile TiO₂(110), at 2.6 per nm²", "note": "The added atoms lie on the surface, and break none of its back bonds. Still whole: 0 of the 3 HCl.", "r²SCAN+rVV10": -1.39, "RPBE": -0.53, "rev-vdW-DF2": -1.19, "HSE06": -1.05}], "agreement": {"margin": 0.03, "all methods": {"on_each_member's_sign": {"agree": 3, "disagree": 0}, "on_each_pair's_order": {"agree": 3, "disagree": 0}}, "RPBE against r²SCAN+rVV10": {"on_each_member's_sign": {"agree": 3, "disagree": 0}, "on_each_pair's_order": {"agree": 3, "disagree": 0}, "mean_difference": 0.9, "mean_absolute_difference_as_percent_of_the_mean_size": 47.8, "mean_absolute_difference_in_changes_between_members_as_percent_of_their_mean_size": 6.5}, "rev-vdW-DF2 against r²SCAN+rVV10": {"on_each_member's_sign": {"agree": 3, "disagree": 0}, "on_each_pair's_order": {"agree": 3, "disagree": 0}, "mean_difference": 0.27, "mean_absolute_difference_as_percent_of_the_mean_size": 14.3, "mean_absolute_difference_in_changes_between_members_as_percent_of_their_mean_size": 14.0}, "HSE06 against r²SCAN+rVV10": {"on_each_member's_sign": {"agree": 3, "disagree": 0}, "on_each_pair's_order": {"agree": 3, "disagree": 0}, "mean_difference": 0.33, "mean_absolute_difference_as_percent_of_the_mean_size": 17.5, "mean_absolute_difference_in_changes_between_members_as_percent_of_their_mean_size": 2.8}}}, {"quantity": "the rise of the vacuum level over the slab's inside, in eV", "methods_and_checks": ["r²SCAN+rVV10, on the lowest structures that a search on learned potentials and DFT's relaxations found. A mean or a change counts from the starting surface. RPBE, rev-vdW-DF2 and HSE06 are single points on the r²SCAN+rVV10 structures and lattice, and of those only rev-vdW-DF2 has dispersion. The cell keeps the untreated lattice, so a modified layer can be strained. Energies have no zero-point, thermal or spin–orbit terms, and none is a barrier. These values haven't been checked against measurements."], "members": [{"member": "bare rutile GeO₂(110), at 2.8 per nm²", "r²SCAN+rVV10": -0.25, "RPBE": -0.17, "rev-vdW-DF2": -0.26, "HSE06": -0.26}, {"member": "bare rutile SnO₂(110), at 2.3 per nm²", "r²SCAN+rVV10": 0.02, "RPBE": 0.1, "rev-vdW-DF2": 0.03, "HSE06": 0.0}, {"member": "bare rutile TiO₂(110), at 2.6 per nm²", "r²SCAN+rVV10": 0.43, "RPBE": 0.48, "rev-vdW-DF2": 0.38, "HSE06": 0.45}], "agreement": {"margin": 0.03, "all methods": {"on_each_member's_sign": {"agree": 2, "disagree": 0, "too_close_to_tell": 1}, "on_each_pair's_order": {"agree": 3, "disagree": 0}}, "RPBE against r²SCAN+rVV10": {"on_each_member's_sign": {"agree": 2, "disagree": 0, "too_close_to_tell": 1}, "on_each_pair's_order": {"agree": 3, "disagree": 0}, "mean_difference": 0.07, "mean_absolute_difference_as_percent_of_the_mean_size": 30.0, "mean_absolute_difference_in_changes_between_members_as_percent_of_their_mean_size": 4.4}, "rev-vdW-DF2 against r²SCAN+rVV10": {"on_each_member's_sign": {"agree": 2, "disagree": 0, "too_close_to_tell": 1}, "on_each_pair's_order": {"agree": 3, "disagree": 0}, "mean_difference": -0.0167, "mean_absolute_difference_as_percent_of_the_mean_size": 10.0, "mean_absolute_difference_in_changes_between_members_as_percent_of_their_mean_size": 8.8}, "HSE06 against r²SCAN+rVV10": {"on_each_member's_sign": {"agree": 2, "disagree": 0, "too_close_to_tell": 1}, "on_each_pair's_order": {"agree": 3, "disagree": 0}, "mean_difference": -0.00333, "mean_absolute_difference_as_percent_of_the_mean_size": 7.1, "mean_absolute_difference_in_changes_between_members_as_percent_of_their_mean_size": 5.9}}}]}